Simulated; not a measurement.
{"material": "Pnnm FeP₂(101) on R-3m LaCuO₂(01-12)", "family": "junctions of semiconductors and insulators", "design": {"substrate": "LaCuO2", "film": "FeP2", "fit": 1}, "method": "One abrupt interface between two stoichiometric slabs in vacuum, at 0 K, with the film strained to the substrate. Indices are on the axes of each space group's standard setting. Each crystal was relaxed beforehand in r²SCAN+rVV10 in VASP. The learned potential PET-MAD ranked its faces and endings, and with D3 chose the arrangement, and but for magnetic metals and some other magnets set the film's thinning and inner displacements and each slab's far face, which DFT holds as they are. r²SCAN+rVV10 in our DFT code (PAW, 480 eV, dipole correction) relaxed up to 6 Å on each side of the interface, and the same atoms of each slab alone, for up to three pairs of endings. The values are those of the pair with the highest work of separation less the cost of its two cuts, which is the potential's less what the bare slabs gain in DFT. Band edges are those of the unstrained bulk crystals in HSE06, plus any spin–orbit shift from r²SCAN in VASP, lined up by the atoms' potentials in each slab's middle, and followed to the interface along any field there.", "check_against_measurements": {"summary": "The valence offsets were compared with published measurements on 103 pairs, whatever face was measured, and the conduction offsets on 40, many of them derived from measured gaps. They were 0.91 and 0.93 eV off (root mean square). Half of the valence offsets were within 0.38 eV, but 19 missed by over 1 eV, and the worst by 3.9 eV. Sorted afterwards, those with a face that is said to be made neutral by a partly filled plane, or with a warning of a field, did no better than predicting no change, and those with a gap of over 6 eV were about 1.2 eV off. The work and the dipole are unchecked. About a fifth of the library was added after this comparison: most of its magnets, ordered alloys and semimetals, every crystal of over 24 atoms, and those with Pr, Nd or a noble gas.", "properties": {"valence offset": {"bar": "missed, with a mean error in a change of 0.92 eV, against a bar of 0.35 and 1.76 for predicting no change", "least_change_taken_as_resolved": "0.95 eV"}, "conduction offset": {"bar": "missed, with a mean error in a change of 0.70 eV, against a bar of 0.35 and 1.42 for predicting no change", "least_change_taken_as_resolved": "0.95 eV"}}}, "known_limit": "Our DFT code often warns that a k-mesh, which is shifted off Γ, lacks the crystal's symmetry. For 107 bulk crystals with that warning, the HSE06 gaps were within 0.1 eV of VASP's. Its effect on the slabs is untested.", "warnings": ["Nothing tests how far the two crystals would react in time, or whether this interface could be grown. Other faces, endings or oxygen contents can give very different values."], "caution": "Some of these results are doubtful; see the notes after them.", "substrate": {"formula": "LaCuO2", "space_group": "R-3m", "lattice_lengths_A": [3.832, 3.832, 16.906], "face": "(01-12)", "cells_in_the_ending": 1, "outer_planes_before_relaxing": "O, LaCu at 0.7 Å, O at 1.3 Å", "on_the_relaxed_bare_face": "each element's outermost atom lies at a depth of 0.0 Å for O, 0.5 Å for La and 0.6 Å for Cu", "hse06_gap_eV": 3.82, "r2scan_rvv10_gap_without_spin_orbit_coupling_eV": 2.72, "spin_orbit_coupling_included": true, "bare_ionisation_energy_eV": 5.32, "bare_electron_affinity_eV": 1.51}, "film": {"formula": "FeP2", "space_group": "Pnnm", "lattice_lengths_A": [4.918, 5.621, 2.711], "face": "(101)", "cells_in_the_ending": 1, "outer_planes_before_relaxing": "P₂, Fe₂ at 0.4 Å, P₂ at 0.8 Å, P₂ at 2.4 Å", "on_the_relaxed_bare_face": "each element's outermost atom lies at a depth of 0.0 Å for P and 0.4 Å for Fe", "note": "The lattice lengths are the unstrained crystal's, and the bare levels the strained film's.", "hse06_gap_eV": 1.61, "r2scan_rvv10_gap_without_spin_orbit_coupling_eV": 0.68, "spin_orbit_coupling_included": false, "bare_ionisation_energy_eV": 5.8, "bare_electron_affinity_eV": 4.19}, "fit": "3 cells of FeP₂(101) on 4 of LaCuO₂(01-12), with [11-1] along [2-1-10], in 92.8 Å² and 276 atoms; the film is strained by +1.6% and −3.5% in the plane and +0.6% along its normal", "values": {"valence_offset_eV": 0.33, "conduction_offset_eV": -1.87, "work_of_separation_J_per_m2": 1.23, "shortest_distance_across_A": 1.63, "interface_dipole_eV": 0.81, "alignment": "straddling (type I), with the lower conduction edge in FeP₂ and the higher valence edge in FeP₂"}, "standard_errors": {}, "definitions": {"valence_offset_eV": "The film's valence edge less the substrate's.", "conduction_offset_eV": "The film's conduction edge less the substrate's.", "work_of_separation_J_per_m2": "The energy to part the interface into two relaxed slabs, with the film still strained.", "shortest_distance_across_A": "The shortest distance between an atom of the substrate and one of the film.", "interface_dipole_eV": "How far joining raises the film's levels against the substrate's, from where a common vacuum level puts them."}, "search": ["the learned potential PET-MAD, with D3's dispersion, relaxed 32 placings, and has a work of separation of 1.34 J/m² for this one", "LaCuO₂ ends, before relaxing and in one cell of its face, in O, LaCu at 0.7 Å, O at 1.3 Å", "FeP₂ ends, before relaxing and in one cell of its face, in P₂, Fe₂ at 0.4 Å, P₂ at 0.8 Å, P₂ at 2.4 Å"], "other_endings": [], "bonding": "shortest distance across 1.63 Å (P–O, the film's atom first); contacts within 1.17 times their covalent radii and 0.7 Å of both atoms' shortest: P–O 2.2 per nm² at 1.63–1.64 Å, P–Cu 5.4 per nm² at 2.13–2.65 Å, Fe–Cu 5.4 per nm² at 2.36–2.80 Å, Fe–La 2.2 per nm² at 3.05–3.07 Å", "structure": {"cell_A": [[-7.664, 0.0, 0.0], [-3.832, -12.108, 0.0], [0.0, 0.0, 53.76]], "symbols": "O La Cu O O La Cu O O La Cu O O La Cu O O La Cu O O La Cu O O La Cu O O La Cu O O La Cu O O La Cu O O La Cu O O La Cu O O La Cu O O La Cu O O La Cu O O La Cu O O La Cu O O La Cu O O La Cu O O La Cu O O La Cu O O La Cu O O La Cu O O La Cu O P P Fe Fe P P P P Fe Fe P P P P Fe Fe P P P P Fe Fe P P P P Fe Fe P P P P Fe Fe P P P P Fe Fe P P P P Fe Fe P P P P Fe Fe P P P P Fe Fe P P P P Fe Fe P P P P Fe Fe P P P P Fe Fe P P P P Fe Fe P P P P Fe Fe P P P P Fe Fe P P P P Fe Fe P P P P Fe Fe P P P P Fe Fe P P P P Fe Fe P P P P Fe Fe P P P P Fe Fe P P P P Fe Fe P P P P Fe Fe P P P P Fe Fe P P P P Fe Fe P P P P Fe Fe P P P P Fe Fe P P P P Fe Fe P P P P Fe Fe P P", "substrate_atoms": 96, "positions_from_the_learned_potential_A": [[-7.66, -1.4, 6.84], [-5.74, -0.2, 7.33], [-7.66, -3.09, 7.42], [-3.83, -4.81, 7.92], [-5.74, -0.2, 9.68], [-7.66, -4.87, 10.32], [-5.74, -1.87, 10.35], [-5.75, -3.55, 10.99], [-7.66, -4.99, 12.76], [-5.75, -3.64, 13.41], [-7.66, -0.61, 13.41], [-3.83, -2.29, 14.07], [-5.75, -3.78, 15.85], [-7.66, -2.43, 16.5], [-5.75, -5.45, 16.5], [-5.75, -1.07, 17.16], [-7.65, -2.71, 18.83], [-5.74, -1.61, 19.79], [-7.71, -4.49, 18.92], [-3.8, -6.1, 19.76], [-5.76, -0.72, 22.1], [-7.72, -4.96, 21.9], [-6.11, -2.4, 23.06], [-5.8, -3.56, 21.57], [-3.83, -1.4, 6.84], [-1.91, -0.2, 7.33], [-3.83, -3.09, 7.42], [-7.66, -4.81, 7.92], [-1.91, -0.2, 9.68], [-3.83, -4.87, 10.32], [-1.91, -1.87, 10.35], [-1.92, -3.55, 10.99], [-3.83, -4.99, 12.76], [-1.92, -3.64, 13.41], [-3.83, -0.61, 13.41], [-7.66, -2.29, 14.07], [-1.92, -3.78, 15.85], [-3.83, -2.43, 16.5], [-1.92, -5.45, 16.5], [-1.92, -1.07, 17.16], [-3.83, -2.72, 18.82], [-1.9, -1.59, 19.75], [-3.79, -4.49, 18.97], [-7.73, -6.09, 19.72], [-1.82, -0.73, 22.11], [-3.89, -5.05, 21.96], [-2.2, -2.5, 22.89], [-2.03, -3.6, 21.34], [-7.66, -7.46, 6.84], [-5.74, -6.26, 7.33], [-7.66, -9.14, 7.42], [-3.83, -10.87, 7.92], [-5.74, -6.25, 9.68], [-7.66, -10.93, 10.32], [-5.74, -7.92, 10.35], [-5.75, -9.6, 10.99], [-7.66, -11.04, 12.76], [-5.75, -9.69, 13.41], [-7.66, -6.67, 13.41], [-3.83, -8.34, 14.07], [-5.75, -9.83, 15.85], [-7.66, -8.48, 16.5], [-5.75, -11.51, 16.5], [-5.75, -7.13, 17.16], [-7.67, -8.84, 18.88], [-5.77, -7.44, 19.57], [-7.65, -10.58, 19.29], [-7.63, -0.07, 20.06], [-5.8, -6.47, 21.69], [-7.61, -11.61, 22.34], [-6.17, -7.6, 23.1], [-5.97, -9.72, 22.99], [-3.83, -7.46, 6.84], [-9.58, -6.26, 7.33], [-3.83, -9.14, 7.42], [-7.66, -10.87, 7.92], [-9.57, -6.25, 9.68], [-3.83, -10.93, 10.32], [-9.58, -7.92, 10.35], [-9.58, -9.6, 10.99], [-3.83, -11.04, 12.76], [-9.58, -9.69, 13.41], [-3.83, -6.67, 13.41], [-7.66, -8.34, 14.07], [-9.58, -9.83, 15.85], [-3.83, -8.48, 16.5], [-9.58, -11.51, 16.5], [-9.58, -7.13, 17.16], [-3.85, -8.82, 18.87], [-9.59, -7.51, 19.66], [-3.83, -10.56, 19.29], [-3.81, -0.1, 20.04], [-9.57, -6.55, 21.87], [-3.81, -11.46, 22.36], [-9.25, -7.23, 23.56], [-9.44, -10.1, 23.05], [-9.55, -8.88, 46.92], [-8.48, -5.94, 46.88], [-3.8, -8.01, 46.54], [-7.68, -7.93, 46.54], [-5.74, -7.01, 46.41], [-6.8, -9.99, 46.39], [-8.65, -7.95, 44.64], [-7.65, -4.94, 44.64], [-6.75, -10.99, 44.23], [-6.74, -6.96, 44.22], [-8.66, -10.04, 43.84], [-5.88, -8.98, 43.83], [-7.79, -6.97, 42.27], [-2.94, -8.01, 42.28], [-5.88, -10.03, 41.87], [-5.87, -5.99, 41.87], [-7.79, -9.05, 41.46], [-4.97, -8.02, 41.45], [-6.9, -6.03, 39.89], [-9.72, -7.07, 39.89], [-4.98, -9.09, 39.48], [-8.81, -9.09, 39.48], [-6.89, -8.11, 39.07], [-4.08, -7.08, 39.06], [-6.01, -5.09, 37.5], [-8.82, -6.12, 37.51], [-4.09, -8.15, 37.09], [-7.92, -8.15, 37.09], [-6.0, -7.17, 36.68], [-7.02, -10.17, 36.67], [-8.95, -8.18, 35.11], [-7.93, -5.18, 35.12], [-7.03, -11.24, 34.7], [-7.03, -7.21, 34.7], [-5.11, -6.23, 34.29], [-6.13, -9.23, 34.28], [-8.05, -7.24, 32.72], [-7.04, -4.24, 32.73], [-6.14, -10.3, 32.31], [-6.13, -6.27, 32.31], [-8.05, -9.33, 31.9], [-5.23, -8.29, 31.89], [-7.16, -6.3, 30.33], [-9.98, -7.34, 30.34], [-5.24, -9.36, 29.92], [-9.07, -9.36, 29.92], [-7.16, -8.38, 29.5], [-4.35, -7.35, 29.51], [-6.29, -5.34, 27.94], [-9.09, -6.37, 27.97], [-4.39, -8.42, 27.56], [-8.23, -8.4, 27.56], [-6.3, -7.44, 27.13], [-7.33, -10.41, 27.14], [-9.22, -8.39, 25.48], [-8.12, -5.36, 25.41], [-3.5, -7.35, 25.27], [-7.29, -7.42, 25.24], [-5.4, -6.47, 24.88], [-6.39, -9.49, 24.6], [-1.89, -0.8, 46.92], [-4.65, -9.97, 46.88], [-7.63, -12.05, 46.54], [-3.85, -11.96, 46.54], [-9.57, -11.04, 46.41], [-6.8, -1.92, 46.39], [-4.82, -11.99, 44.64], [-3.82, -8.98, 44.64], [-6.75, -2.92, 44.23], [-10.57, -11.0, 44.22], [-1.0, -1.96, 43.84], [-5.88, -0.91, 43.83], [-3.96, -11.0, 42.27], [-6.78, -12.04, 42.28], [-5.88, -1.96, 41.87], [-9.7, -10.03, 41.87], [-7.79, -0.98, 41.46], [-8.81, -12.05, 41.45], [-10.73, -10.06, 39.89], [-5.88, -11.1, 39.89], [-4.98, -1.02, 39.48], [-1.15, -1.02, 39.48], [-6.89, -0.04, 39.07], [-7.91, -11.11, 39.06], [-9.84, -9.12, 37.5], [-4.99, -10.16, 37.51], [-4.09, -0.08, 37.09], [-0.26, -0.08, 37.09], [-9.83, -11.21, 36.68], [-7.02, -2.1, 36.67], [-1.28, -0.11, 35.11], [-4.1, -9.22, 35.12], [-7.03, -3.17, 34.7], [-10.86, -11.25, 34.7], [-8.94, -10.27, 34.29], [-6.13, -1.16, 34.28], [-4.22, -11.28, 32.72], [-3.21, -8.28, 32.73], [-6.14, -2.23, 32.31], [-9.97, -10.3, 32.31], [-8.05, -1.25, 31.9], [-5.23, -0.22, 31.89], [-3.33, -10.34, 30.33], [-6.14, -11.38, 30.34], [-5.24, -1.29, 29.92], [-1.41, -1.29, 29.92], [-7.16, -0.31, 29.5], [-8.18, -11.39, 29.5], [-10.13, -9.38, 27.97], [-5.28, -10.41, 27.95], [-4.39, -0.35, 27.57], [-0.57, -0.33, 27.59], [-10.13, -11.46, 27.17], [-7.31, -2.36, 27.15], [-1.58, -0.21, 25.45], [-4.33, -9.41, 25.48], [-7.37, -11.38, 25.29], [-11.12, -11.45, 25.33], [-9.3, -10.43, 24.65], [-6.46, -1.31, 24.94], [-5.72, -4.84, 46.92], [-4.65, -1.9, 46.88], [-7.63, -3.97, 46.54], [-3.85, -3.89, 46.54], [-1.9, -2.97, 46.41], [-2.97, -5.95, 46.39], [-4.82, -3.92, 44.64], [-3.82, -0.91, 44.64], [-2.91, -6.95, 44.23], [-2.91, -2.93, 44.22], [-4.83, -6.0, 43.84], [-2.04, -4.95, 43.83], [-3.96, -2.93, 42.27], [-6.78, -3.97, 42.28], [-2.04, -5.99, 41.87], [-2.04, -1.96, 41.87], [-3.95, -5.02, 41.46], [-8.81, -3.98, 41.45], [-3.07, -1.99, 39.89], [-5.88, -3.03, 39.89], [-8.81, -5.05, 39.48], [-4.98, -5.05, 39.48], [-3.06, -4.08, 39.07], [-7.91, -3.04, 39.06], [-2.17, -1.05, 37.5], [-4.99, -2.09, 37.51], [-7.92, -4.11, 37.09], [-4.09, -4.11, 37.09], [-2.17, -3.14, 36.68], [-3.19, -6.14, 36.67], [-5.11, -4.15, 35.11], [-4.1, -1.15, 35.12], [-3.2, -7.21, 34.7], [-3.19, -3.17, 34.7], [-1.28, -2.2, 34.29], [-2.29, -5.19, 34.28], [-4.22, -3.21, 32.72], [-3.21, -0.21, 32.73], [-2.3, -6.27, 32.31], [-2.3, -2.23, 32.31], [-4.21, -5.29, 31.9], [-1.4, -4.25, 31.89], [-3.33, -2.27, 30.33], [-6.14, -3.3, 30.34], [-9.07, -5.33, 29.92], [-5.24, -5.33, 29.92], [-3.34, -4.35, 29.49], [-8.18, -3.32, 29.5], [-2.46, -1.3, 27.95], [-5.26, -2.35, 27.95], [-8.21, -4.38, 27.55], [-4.39, -4.37, 27.54], [-2.47, -3.39, 27.12], [-3.48, -6.38, 27.17], [-5.37, -4.27, 25.28], [-4.31, -1.31, 25.43], [-7.31, -3.3, 25.2], [-3.42, -3.38, 25.18], [-1.55, -2.36, 24.91], [-2.6, -5.38, 24.93]], "relaxed_positions_A": [[-7.66, -1.4, 6.84], [-5.74, -0.2, 7.33], [-7.66, -3.09, 7.42], [-3.83, -4.81, 7.92], [-5.74, -0.2, 9.68], [-7.66, -4.87, 10.32], [-5.74, -1.87, 10.35], [-5.75, -3.55, 10.99], [-7.66, -4.99, 12.76], [-5.75, -3.64, 13.41], [-7.66, -0.61, 13.41], [-3.83, -2.29, 14.07], [-5.75, -3.78, 15.85], [-7.66, -2.43, 16.5], [-5.75, -5.45, 16.5], [-5.75, -1.07, 17.16], [-7.65, -2.73, 18.86], [-5.74, -1.6, 19.75], [-7.7, -4.52, 18.85], [-3.8, -6.1, 19.76], [-5.74, -0.74, 22.09], [-7.72, -4.93, 21.79], [-6.18, -2.39, 23.07], [-5.81, -3.54, 21.58], [-3.83, -1.4, 6.84], [-1.91, -0.2, 7.33], [-3.83, -3.09, 7.42], [-7.66, -4.81, 7.92], [-1.91, -0.2, 9.68], [-3.83, -4.87, 10.32], [-1.91, -1.87, 10.35], [-1.92, -3.55, 10.99], [-3.83, -4.99, 12.76], [-1.92, -3.64, 13.41], [-3.83, -0.61, 13.41], [-7.66, -2.29, 14.07], [-1.92, -3.78, 15.85], [-3.83, -2.43, 16.5], [-1.92, -5.45, 16.5], [-1.92, -1.07, 17.16], [-3.84, -2.72, 18.85], [-1.9, -1.59, 19.73], [-3.81, -4.5, 18.95], [-7.74, -6.1, 19.7], [-1.82, -0.75, 22.16], [-3.9, -5.05, 21.92], [-2.12, -2.54, 22.94], [-2.05, -3.59, 21.35], [-7.66, -7.46, 6.84], [-5.74, -6.26, 7.33], [-7.66, -9.14, 7.42], [-3.83, -10.87, 7.92], [-5.74, -6.25, 9.68], [-7.66, -10.93, 10.32], [-5.74, -7.92, 10.35], [-5.75, -9.6, 10.99], [-7.66, -11.04, 12.76], [-5.75, -9.69, 13.41], [-7.66, -6.67, 13.41], [-3.83, -8.34, 14.07], [-5.75, -9.83, 15.85], [-7.66, -8.48, 16.5], [-5.75, -11.51, 16.5], [-5.75, -7.13, 17.16], [-7.68, -8.85, 18.9], [-5.77, -7.46, 19.54], [-7.65, -10.56, 19.36], [-7.65, -0.05, 20.12], [-5.79, -6.5, 21.69], [-7.61, -11.63, 22.34], [-6.3, -7.45, 23.17], [-6.01, -9.74, 23.1], [-3.83, -7.46, 6.84], [-9.58, -6.26, 7.33], [-3.83, -9.14, 7.42], [-7.66, -10.87, 7.92], [-9.57, -6.25, 9.68], [-3.83, -10.93, 10.32], [-9.58, -7.92, 10.35], [-9.58, -9.6, 10.99], [-3.83, -11.04, 12.76], [-9.58, -9.69, 13.41], [-3.83, -6.67, 13.41], [-7.66, -8.34, 14.07], [-9.58, -9.83, 15.85], [-3.83, -8.48, 16.5], [-9.58, -11.51, 16.5], [-9.58, -7.13, 17.16], [-3.85, -8.84, 18.89], [-9.6, -7.51, 19.63], [-3.84, -10.55, 19.37], [-3.8, -0.09, 20.09], [-9.59, -6.57, 21.94], [-3.78, -11.53, 22.36], [-9.08, -7.25, 23.57], [-9.44, -10.1, 23.11], [-9.53, -8.92, 47.03], [-8.46, -5.98, 47.0], [-3.78, -8.05, 46.66], [-7.67, -7.97, 46.65], [-5.72, -7.05, 46.52], [-6.78, -10.03, 46.5], [-8.64, -8.0, 44.76], [-7.64, -4.99, 44.75], [-6.73, -11.03, 44.34], [-6.72, -7.01, 44.33], [-8.64, -10.08, 43.95], [-5.86, -9.03, 43.95], [-7.77, -7.01, 42.39], [-2.93, -8.05, 42.4], [-5.86, -10.07, 41.98], [-5.85, -6.04, 41.98], [-7.77, -9.1, 41.57], [-4.95, -8.06, 41.56], [-6.88, -6.07, 40.0], [-9.7, -7.11, 40.01], [-4.96, -9.13, 39.59], [-8.79, -9.13, 39.59], [-6.87, -8.16, 39.18], [-4.06, -7.12, 39.17], [-5.99, -5.13, 37.61], [-8.8, -6.17, 37.62], [-4.07, -8.19, 37.2], [-7.9, -8.19, 37.2], [-5.98, -7.22, 36.79], [-7.0, -10.22, 36.79], [-8.93, -8.23, 35.22], [-7.91, -5.23, 35.23], [-7.01, -11.29, 34.81], [-7.01, -7.25, 34.81], [-5.09, -6.28, 34.4], [-6.11, -9.27, 34.4], [-8.03, -7.29, 32.83], [-7.02, -4.29, 32.84], [-6.12, -10.35, 32.43], [-6.11, -6.31, 32.42], [-8.03, -9.37, 32.01], [-5.21, -8.33, 32.01], [-7.14, -6.35, 30.44], [-9.96, -7.38, 30.45], [-5.22, -9.41, 30.04], [-9.05, -9.41, 30.04], [-7.15, -8.42, 29.62], [-4.33, -7.39, 29.62], [-6.27, -5.38, 28.05], [-9.07, -6.41, 28.07], [-4.37, -8.45, 27.65], [-8.21, -8.44, 27.65], [-6.29, -7.48, 27.25], [-7.3, -10.45, 27.27], [-9.21, -8.39, 25.58], [-8.1, -5.35, 25.51], [-3.47, -7.34, 25.34], [-7.27, -7.43, 25.32], [-5.4, -6.47, 24.97], [-6.39, -9.49, 24.68], [-1.87, -0.85, 47.03], [-4.63, -10.02, 47.0], [-7.61, -12.09, 46.66], [-3.83, -12.01, 46.65], [-9.55, -11.09, 46.52], [-6.78, -1.96, 46.5], [-4.8, -12.03, 44.76], [-3.8, -9.02, 44.75], [-6.73, -2.96, 44.34], [-10.55, -11.04, 44.33], [-0.98, -2.01, 43.95], [-5.86, -0.96, 43.95], [-3.94, -11.05, 42.39], [-6.76, -12.09, 42.4], [-5.86, -2.0, 41.98], [-9.69, -10.07, 41.98], [-7.77, -1.02, 41.57], [-8.79, -12.1, 41.56], [-10.71, -10.11, 40.0], [-5.86, -11.15, 40.01], [-4.96, -1.06, 39.59], [-1.13, -1.06, 39.59], [-6.87, -0.08, 39.18], [-7.89, -11.16, 39.17], [-9.82, -9.17, 37.61], [-4.97, -10.21, 37.62], [-4.07, -0.12, 37.2], [-0.24, -0.12, 37.2], [-9.81, -11.25, 36.79], [-7.0, -2.14, 36.79], [-1.26, -0.15, 35.22], [-4.08, -9.26, 35.23], [-7.01, -3.22, 34.81], [-10.84, -11.29, 34.81], [-8.92, -10.31, 34.4], [-6.11, -1.2, 34.4], [-4.2, -11.32, 32.83], [-3.19, -8.32, 32.84], [-6.12, -2.28, 32.43], [-9.95, -10.35, 32.42], [-8.03, -1.3, 32.01], [-5.21, -0.26, 32.01], [-3.31, -10.38, 30.44], [-6.13, -11.42, 30.45], [-5.22, -1.34, 30.04], [-1.39, -1.34, 30.04], [-7.15, -0.35, 29.63], [-8.16, -11.43, 29.61], [-10.11, -9.42, 28.07], [-5.25, -10.45, 28.08], [-4.37, -0.4, 27.65], [-0.56, -0.36, 27.69], [-10.12, -11.49, 27.27], [-7.31, -2.37, 27.26], [-1.59, -0.24, 25.66], [-4.34, -9.4, 25.6], [-7.34, -11.4, 25.39], [-11.14, -11.44, 25.4], [-9.31, -10.43, 24.69], [-6.47, -1.32, 24.95], [-5.7, -4.88, 47.03], [-4.63, -1.94, 47.0], [-7.61, -4.02, 46.66], [-3.83, -3.94, 46.65], [-1.88, -3.01, 46.52], [-2.95, -6.0, 46.5], [-4.8, -3.96, 44.76], [-3.8, -0.95, 44.75], [-2.9, -7.0, 44.34], [-2.89, -2.97, 44.33], [-4.81, -6.04, 43.95], [-2.02, -4.99, 43.95], [-3.94, -2.98, 42.39], [-6.76, -4.01, 42.4], [-2.02, -6.04, 41.98], [-2.02, -2.0, 41.98], [-3.93, -5.06, 41.57], [-8.79, -4.02, 41.56], [-3.05, -2.04, 40.0], [-5.86, -3.07, 40.01], [-8.79, -5.1, 39.59], [-4.96, -5.1, 39.59], [-3.04, -4.12, 39.18], [-7.89, -3.08, 39.17], [-2.16, -1.1, 37.61], [-4.97, -2.13, 37.62], [-7.9, -4.16, 37.2], [-4.07, -4.16, 37.2], [-2.15, -3.18, 36.79], [-3.17, -6.18, 36.79], [-5.09, -4.19, 35.22], [-4.08, -1.19, 35.23], [-3.18, -7.25, 34.81], [-3.18, -3.22, 34.81], [-1.26, -2.24, 34.4], [-2.28, -5.24, 34.4], [-4.2, -3.25, 32.83], [-3.19, -0.25, 32.84], [-2.28, -6.31, 32.43], [-2.28, -2.28, 32.42], [-4.2, -5.33, 32.01], [-1.38, -4.3, 32.01], [-3.31, -2.31, 30.44], [-6.13, -3.35, 30.45], [-9.06, -5.37, 30.04], [-5.22, -5.37, 30.04], [-3.32, -4.39, 29.6], [-8.16, -3.35, 29.61], [-2.45, -1.36, 28.08], [-5.26, -2.39, 28.06], [-8.19, -4.4, 27.65], [-4.38, -4.41, 27.63], [-2.45, -3.43, 27.23], [-3.47, -6.41, 27.28], [-5.37, -4.28, 25.4], [-4.35, -1.34, 25.57], [-7.31, -3.29, 25.31], [-3.41, -3.41, 25.27], [-1.57, -2.38, 24.99], [-2.59, -5.38, 25.04]], "largest_force_eV_per_A": 0.073}, "notes_on_the_results": {"warnings": ["Alone, the slab of FeP₂ has states deep in its gap, as a face that isn't fully reconstructed does. Its bare levels, the dipole and the work may therefore be far from a real surface's, and so may the line-up where the crystals hardly bond.", "The joined cell has next to no gap in r²SCAN, so the offsets depend on how the states there are filled.", "The joined cell has rearranged, moving an atom of O in LaCuO₂ by 2.3 Å, and another search could end elsewhere.", "The crystals have begun to react or mix, and the values include that. These atoms have lost at least half of their shortest bonds to their own crystal, and are bonded to the other: 1 Cu of LaCuO₂ (from O to P) and 1 O of LaCuO₂ (from Cu to P)."]}, "run_times": ["structure search with the learned potential PET-MAD and D3 (276 atoms): 663 s on 16 vCPUs (AMD EPYC).", "r²SCAN+rVV10 potentials and edges of a bulk crystal in our DFT code, 2 runs (4 to 6 atoms): 7 to 9 s each on 16 vCPUs (AMD EPYC, Intel Xeon).", "HSE06 band edges of a bulk crystal in our DFT code, 2 runs (4 to 6 atoms): 6 to 7 s each on 16 vCPUs (AMD EPYC).", "r²SCAN+rVV10 relaxation of a slab in our DFT code, 3 runs (96 to 276 atoms): 118 to 2,909 s each on 16 vCPUs (Intel Xeon).", "r²SCAN+rVV10 single point of a slab in our DFT code, 3 runs (96 to 276 atoms): 122 to 850 s each on 16 vCPUs (Intel Xeon)."]}